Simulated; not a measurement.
{"material": "P4/mmm PdHg(111) on Pnma YF₃(010)", "family": "metals on semiconductors and insulators", "design": {"substrate": "YF3", "film": "PdHg", "fit": 1}, "method": "One abrupt interface between two stoichiometric slabs in vacuum, at 0 K, with the film strained to the substrate. Indices are on the axes of each space group's standard setting. Each crystal was relaxed beforehand in r²SCAN+rVV10 in VASP. The learned potential PET-MAD ranked its faces and endings, and with D3 chose the arrangement, and but for magnetic metals and some other magnets set the film's thinning and inner displacements and each slab's far face, which DFT holds as they are. r²SCAN+rVV10 in our DFT code (PAW, 480 eV, dipole correction) relaxed up to 6 Å on each side of the interface, and the same atoms of each slab alone, for up to three pairs of endings. The values are those of the pair with the highest work of separation less the cost of its two cuts, which is the potential's less what the bare slabs gain in DFT. Band edges are those of the unstrained bulk crystals in HSE06, plus any spin–orbit shift from r²SCAN in VASP, lined up by the atoms' potentials in each slab's middle, and followed to the interface along any field there.", "check_against_measurements": {"summary": "The barriers were compared with published measurements on 249 pairs, whatever face was measured and with a pair's two barriers related by its measured gap, and were 0.45 eV off for electrons and 0.53 for holes (root mean square), with the largest misses on wide gaps. Their differences between two substrates under one metal beat predicting none, though for electrons only narrowly without the gaps of over 5 eV, but those between two metals on one substrate didn't: they were 0.44 eV off against 0.38, though 70% of those measured at 0.2 eV or more had the right sign. The works were compared with those of 62 pairs, mostly from liquid drops on ceramics or glass and then raised by 28% (the median by which the solid metals' calculated surface energies exceed their liquids' measured surface tensions), and were 0.76 J/m² too high on average, most of all on nitrides, SiC and diamond, and their differences were worse than predicting none (1.04 against 0.54 J/m²). The dipole is unchecked. Where two metals' barriers were calculated to differ by 0.65 eV or more, the measured difference was typically a third of that, so a ranking of metals is the calculation's, and may not hold in real contacts. The 25 electron barriers that were calculated at 0.6 eV or less, with 1.5 eV or more for holes, were 0.5 eV too low on average. About a fifth of the library was added after this comparison: most of its magnets, ordered alloys and semimetals, every crystal of over 24 atoms, and those with Pr, Nd or a noble gas. Eleven electron barriers with those metals, seven of them Cr's, were then 0.77 eV off, or 0.43 without Cr on BN, which was 2.2 eV too low. Three more were stopped unfinished.", "properties": {"electron barrier": {"bar": "missed, with an error in a change of substrate of 0.63 eV, against a bar of 0.40 and 1.31 for predicting no change", "least_change_taken_as_resolved": "0.65 eV"}, "hole barrier": {"bar": "missed, with an error in a change of substrate of 0.80 eV, against a bar of 0.40 and 1.71 for predicting no change", "least_change_taken_as_resolved": "0.8 eV"}}, "failed": {"a barrier's change between two metals on one substrate": "an error of 0.44 eV, against a bar of 0.40 and 0.38 for predicting no change", "work of separation": "an error in a change of 1.04 J/m², against a bar of 0.45 and 0.54 for predicting no change"}}, "known_limit": "Against measurements of liquid metals on crystals with a gap, this method's works of separation did worse than predicting no change. They are those of ideal, clean faces, and can be many times the measured ones, above all on diamond, SiC and nitrides.", "warnings": ["Nothing tests how far the two crystals would react in time, or whether this interface could be grown. Other faces, endings or oxygen contents can give very different values."], "substrate": {"formula": "YF3", "space_group": "Pnma", "lattice_lengths_A": [6.37, 6.835, 4.34], "face": "(010)", "cells_in_the_ending": 1, "outer_planes_before_relaxing": "F₂, Y₂F₂ at 1.3 Å, F₂ at 2.6 Å", "on_the_relaxed_bare_face": "each element's outermost atom lies at a depth of 0.0 Å for F and 1.3 Å for Y", "hse06_gap_eV": 10.31, "r2scan_rvv10_gap_without_spin_orbit_coupling_eV": 8.72, "spin_orbit_coupling_included": true, "bare_ionisation_energy_eV": 10.79, "bare_electron_affinity_eV": 0.48}, "film": {"formula": "PdHg", "space_group": "P4/mmm", "lattice_lengths_A": [3.03, 3.03, 3.791], "face": "(111)", "cells_in_the_ending": 1, "outer_planes_before_relaxing": "Pd, Hg at 0.9 Å, Pd at 1.9 Å, Hg at 2.8 Å", "on_the_relaxed_bare_face": "each element's outermost atom lies at a depth of 0.0 Å for Pd and 0.4 Å for Hg", "note": "The lattice lengths are the unstrained crystal's, and the bare levels the strained film's.", "bare_work_function_eV": 4.57}, "fit": "3 cells of PdHg(111) on 2 of YF₃(010), with [1-21] along [101], in 55.3 Å² and 138 atoms; the film is strained by −0.3% and −0.9% in the plane and +0.9% along its normal", "values": {"electron_barrier_eV": 3.63, "hole_barrier_eV": 6.68, "work_of_separation_J_per_m2": 0.46, "shortest_distance_across_A": 2.44, "interface_dipole_eV": 0.46}, "standard_errors": {}, "definitions": {"electron_barrier_eV": "The substrate's conduction edge less the Fermi level.", "hole_barrier_eV": "The Fermi level less the substrate's valence edge.", "work_of_separation_J_per_m2": "The energy to part the interface into two relaxed slabs, with the film still strained.", "shortest_distance_across_A": "The shortest distance between an atom of the substrate and one of the film.", "interface_dipole_eV": "How far joining raises the film's levels against the substrate's, from where a common vacuum level puts them."}, "search": ["the learned potential PET-MAD, with D3's dispersion, relaxed 32 placings of 2 pairs of endings, and has a work of separation of 0.47 J/m² for this one", "YF₃ ends, before relaxing and in one cell of its face, in F₂, Y₂F₂ at 1.3 Å, F₂ at 2.6 Å", "PdHg ends, before relaxing and in one cell of its face, in Pd, Hg at 0.9 Å, Pd at 1.9 Å, Hg at 2.8 Å", "PdHg's (111) is (201) on the fcc-like axes that are often used for it"], "other_endings": ["in the same DFT with PdHg ending in Hg, Pd at 0.9 Å, Hg at 1.9 Å, Pd at 2.8 Å, which ranks 0.10 J/m² behind: electron barrier 3.75 eV, hole barrier 6.56 eV, dipole +0.09 eV and work of separation 0.35 J/m², with a bare work function of 4.32 eV for PdHg and Hg–F nearest across (its joined cell's furthest atom, of Hg, moved 0.42 Å)"], "bonding": "shortest distance across 2.44 Å (Pd–F, the film's atom first); contacts within 1.17 times their covalent radii and 0.7 Å of both atoms' shortest: none", "structure": {"cell_A": [[4.34, 6.37, 0.0], [-4.34, 6.37, 0.0], [0.0, 0.0, 48.0]], "symbols": "F F Y Y F F F F F F Y Y F F F F F F Y Y F F F F F F Y Y F F F F F F Y Y F F F F F F Y Y F F F F F F Y Y F F F F F F Y Y F F F F F F Y Y F F F F F F Y Y F F F F F F Y Y F F F F F F Y Y F F F F Hg Pd Hg Pd Hg Pd Hg Pd Hg Pd Hg Pd Hg Pd Hg Pd Hg Pd Hg Pd Hg Pd Hg Pd Hg Pd Hg Pd Hg Pd Hg Pd Hg Pd Hg Pd Hg Pd Hg Pd Hg Pd", "substrate_atoms": 96, "positions_from_the_learned_potential_A": [[2.77, 4.19, 7.05], [-0.6, 7.38, 7.05], [-0.34, 11.93, 8.32], [-1.83, 8.74, 8.32], [0.45, 3.32, 8.28], [-2.61, 6.5, 8.28], [-0.55, 7.42, 9.64], [2.72, 4.24, 9.64], [0.52, 5.33, 10.47], [-2.69, 8.51, 10.47], [0.27, 0.84, 11.76], [1.89, 4.02, 11.76], [-0.37, 9.42, 11.77], [2.54, 6.23, 11.77], [-2.68, 8.5, 13.05], [0.51, 5.31, 13.05], [2.68, 4.24, 13.91], [-0.51, 7.43, 13.91], [-0.27, 11.91, 15.19], [-1.9, 8.72, 15.19], [0.37, 3.32, 15.19], [-2.54, 6.5, 15.19], [-0.51, 7.43, 16.47], [2.68, 4.24, 16.47], [0.51, 5.31, 17.33], [-2.68, 8.5, 17.33], [0.27, 0.83, 18.61], [1.9, 4.02, 18.61], [-0.37, 9.42, 18.61], [2.54, 6.24, 18.61], [-2.68, 8.5, 19.89], [0.51, 5.31, 19.89], [2.68, 4.24, 20.75], [-0.51, 7.43, 20.75], [-0.27, 11.9, 22.01], [-1.9, 8.71, 22.01], [0.37, 3.32, 22.05], [-2.54, 6.5, 22.05], [-0.53, 7.41, 23.34], [2.69, 4.23, 23.34], [0.53, 5.32, 24.19], [-2.71, 8.49, 24.18], [0.31, 0.81, 25.45], [1.85, 4.01, 25.45], [-0.45, 9.42, 25.55], [2.61, 6.23, 25.53], [-2.78, 8.55, 26.75], [0.61, 5.36, 26.76], [-1.57, 4.19, 7.05], [-0.6, 1.01, 7.05], [-0.34, 5.56, 8.32], [2.51, 8.74, 8.32], [0.45, 9.69, 8.28], [1.73, 6.5, 8.28], [-0.55, 1.05, 9.64], [-1.62, 4.24, 9.64], [0.52, 11.7, 10.47], [1.65, 8.51, 10.47], [0.27, 7.21, 11.76], [-2.45, 4.02, 11.76], [-0.37, 3.05, 11.77], [-1.8, 6.23, 11.77], [1.66, 8.5, 13.05], [0.51, 11.68, 13.05], [-1.66, 4.24, 13.91], [-0.51, 1.06, 13.91], [-0.27, 5.54, 15.19], [2.44, 8.72, 15.19], [0.37, 9.69, 15.19], [1.8, 6.5, 15.19], [-0.51, 1.06, 16.47], [-1.66, 4.24, 16.47], [0.51, 11.68, 17.33], [1.66, 8.5, 17.33], [0.27, 7.2, 18.61], [-2.44, 4.02, 18.61], [-0.37, 3.05, 18.61], [-1.8, 6.24, 18.61], [1.66, 8.5, 19.89], [0.51, 11.68, 19.89], [-1.66, 4.24, 20.75], [-0.51, 1.06, 20.75], [-0.27, 5.53, 22.01], [2.44, 8.71, 22.01], [0.37, 9.69, 22.04], [1.8, 6.5, 22.04], [-0.52, 1.04, 23.34], [-1.65, 4.23, 23.34], [0.55, 11.68, 24.18], [1.62, 8.5, 24.17], [0.32, 7.2, 25.47], [-2.48, 3.99, 25.45], [-0.42, 3.07, 25.53], [-1.74, 6.24, 25.56], [1.6, 8.54, 26.73], [0.56, 11.7, 26.73], [1.41, 2.27, 40.95], [2.85, 4.4, 39.83], [0.14, 8.64, 39.07], [-2.61, 8.64, 38.04], [-0.96, 10.76, 37.09], [0.65, 8.64, 36.18], [-2.07, 8.64, 35.25], [-0.43, 10.76, 34.31], [1.2, 4.39, 33.36], [-1.53, 8.64, 32.45], [0.07, 10.77, 31.55], [1.75, 4.4, 30.55], [-1.06, 8.63, 29.44], [0.57, 6.49, 28.95], [-2.93, 4.39, 40.95], [-1.49, 6.52, 39.83], [0.14, 4.4, 39.07], [-2.61, 4.4, 38.04], [-0.96, 6.52, 37.09], [0.65, 4.4, 36.18], [-2.07, 4.4, 35.25], [-0.43, 6.52, 34.31], [-3.15, 6.52, 33.36], [-1.53, 4.39, 32.45], [0.06, 6.51, 31.55], [-2.6, 6.52, 30.55], [-1.11, 4.38, 29.44], [0.6, 2.28, 28.97], [1.41, 6.52, 40.95], [-1.49, 2.27, 39.83], [-4.2, 6.52, 39.07], [1.73, 6.52, 38.04], [-0.96, 2.27, 37.09], [-3.69, 6.52, 36.18], [2.27, 6.52, 35.25], [-0.43, 2.27, 34.31], [1.19, 8.64, 33.37], [2.81, 6.52, 32.45], [0.06, 2.28, 31.55], [1.7, 8.64, 30.55], [3.24, 6.55, 29.44], [0.55, 10.78, 28.96]], "relaxed_positions_A": [[2.77, 4.19, 7.05], [-0.6, 7.38, 7.05], [-0.34, 11.93, 8.32], [-1.83, 8.74, 8.32], [0.45, 3.32, 8.28], [-2.61, 6.5, 8.28], [-0.55, 7.42, 9.64], [2.72, 4.24, 9.64], [0.52, 5.33, 10.47], [-2.69, 8.51, 10.47], [0.27, 0.84, 11.76], [1.89, 4.02, 11.76], [-0.37, 9.42, 11.77], [2.54, 6.23, 11.77], [-2.68, 8.5, 13.05], [0.51, 5.31, 13.05], [2.68, 4.24, 13.91], [-0.51, 7.43, 13.91], [-0.27, 11.91, 15.19], [-1.9, 8.72, 15.19], [0.37, 3.32, 15.19], [-2.54, 6.5, 15.19], [-0.51, 7.43, 16.47], [2.68, 4.24, 16.47], [0.51, 5.31, 17.33], [-2.68, 8.5, 17.33], [0.27, 0.83, 18.61], [1.9, 4.02, 18.61], [-0.37, 9.42, 18.61], [2.54, 6.24, 18.61], [-2.68, 8.5, 19.89], [0.51, 5.31, 19.89], [2.68, 4.24, 20.75], [-0.51, 7.43, 20.75], [-0.28, 11.91, 22.03], [-1.89, 8.72, 22.03], [0.38, 3.33, 22.02], [-2.54, 6.51, 22.02], [-0.53, 7.42, 23.33], [2.7, 4.23, 23.32], [0.55, 5.33, 24.15], [-2.72, 8.5, 24.15], [0.33, 0.81, 25.46], [1.85, 4.0, 25.45], [-0.44, 9.42, 25.5], [2.61, 6.22, 25.49], [-2.74, 8.54, 26.69], [0.59, 5.35, 26.7], [-1.57, 4.19, 7.05], [-0.6, 1.01, 7.05], [-0.34, 5.56, 8.32], [2.51, 8.74, 8.32], [0.45, 9.69, 8.28], [1.73, 6.5, 8.28], [-0.55, 1.05, 9.64], [-1.62, 4.24, 9.64], [0.52, 11.7, 10.47], [1.65, 8.51, 10.47], [0.27, 7.21, 11.76], [-2.45, 4.02, 11.76], [-0.37, 3.05, 11.77], [-1.8, 6.23, 11.77], [1.66, 8.5, 13.05], [0.51, 11.68, 13.05], [-1.66, 4.24, 13.91], [-0.51, 1.06, 13.91], [-0.27, 5.54, 15.19], [2.44, 8.72, 15.19], [0.37, 9.69, 15.19], [1.8, 6.5, 15.19], [-0.51, 1.06, 16.47], [-1.66, 4.24, 16.47], [0.51, 11.68, 17.33], [1.66, 8.5, 17.33], [0.27, 7.2, 18.61], [-2.44, 4.02, 18.61], [-0.37, 3.05, 18.61], [-1.8, 6.24, 18.61], [1.66, 8.5, 19.89], [0.51, 11.68, 19.89], [-1.66, 4.24, 20.75], [-0.51, 1.06, 20.75], [-0.28, 5.54, 22.03], [2.45, 8.72, 22.03], [0.37, 9.7, 22.02], [1.8, 6.51, 22.02], [-0.52, 1.05, 23.33], [-1.64, 4.23, 23.32], [0.56, 11.69, 24.14], [1.62, 8.51, 24.13], [0.33, 7.2, 25.47], [-2.47, 3.99, 25.46], [-0.41, 3.06, 25.48], [-1.74, 6.24, 25.53], [1.64, 8.53, 26.67], [0.55, 11.68, 26.68], [1.33, 2.25, 40.85], [2.77, 4.38, 39.73], [0.05, 8.62, 38.97], [-2.69, 8.62, 37.95], [-1.05, 10.75, 37.0], [0.57, 8.62, 36.08], [-2.16, 8.62, 35.16], [-0.51, 10.75, 34.22], [1.1, 4.38, 33.29], [-1.63, 8.62, 32.38], [-0.02, 10.75, 31.51], [1.71, 4.37, 30.5], [-1.03, 8.61, 29.39], [0.61, 6.48, 28.93], [-3.01, 4.37, 40.85], [-1.57, 6.5, 39.73], [0.05, 4.38, 38.97], [-2.69, 4.38, 37.95], [-1.05, 6.5, 37.0], [0.57, 4.38, 36.08], [-2.16, 4.38, 35.16], [-0.51, 6.5, 34.22], [-3.24, 6.5, 33.29], [-1.63, 4.37, 32.38], [-0.02, 6.49, 31.51], [-2.64, 6.5, 30.51], [-1.07, 4.35, 29.41], [0.63, 2.25, 28.94], [1.33, 6.5, 40.85], [-1.57, 2.25, 39.73], [-4.29, 6.5, 38.97], [1.65, 6.5, 37.95], [-1.05, 2.25, 37.0], [-3.77, 6.5, 36.08], [2.18, 6.5, 35.16], [-0.51, 2.25, 34.22], [1.09, 8.62, 33.3], [2.71, 6.5, 32.38], [-0.02, 2.25, 31.5], [1.67, 8.62, 30.5], [3.28, 6.52, 29.41], [0.6, 10.76, 28.94]], "largest_force_eV_per_A": 0.016}, "run_times": ["structure search with the learned potential PET-MAD and D3 (138 atoms): 270 s on 16 vCPUs (AMD EPYC).", "r²SCAN+rVV10 potentials and edges of a bulk crystal in our DFT code (16 atoms): 5 s on 16 vCPUs (AMD EPYC).", "HSE06 band edges of a bulk crystal in our DFT code (16 atoms): 9 s on 16 vCPUs (Intel Xeon).", "r²SCAN+rVV10 relaxation of a slab in our DFT code, 5 runs (42 to 138 atoms): 44 to 883 s each on 16 vCPUs (AMD EPYC, Intel Xeon).", "r²SCAN+rVV10 single point of a slab in our DFT code, 2 runs (138 atoms): 250 to 278 s each on 60 vCPUs (AMD EPYC).", "r²SCAN+rVV10 single point of a slab in our DFT code, 3 runs (42 to 96 atoms): 85 to 189 s each on 16 vCPUs (AMD EPYC, Intel Xeon)."]}